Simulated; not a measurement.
{"material": "Fm-3m SnTe(100) on I4₁/amd HfSiO₄(110)", "family": "junctions of semiconductors and insulators", "design": {"substrate": "HfSiO4", "film": "SnTe", "fit": 1}, "method": "One abrupt interface between two stoichiometric slabs in vacuum, at 0 K, with the film strained to the substrate. Indices are on the axes of each space group's standard setting. Each crystal was relaxed beforehand in r²SCAN+rVV10 in VASP. The learned potential PET-MAD ranked its faces and endings, and with D3 chose the arrangement, and but for magnetic metals and some other magnets set the film's thinning and inner displacements and each slab's far face, which DFT holds as they are. r²SCAN+rVV10 in our DFT code (PAW, 480 eV, dipole correction) relaxed up to 6 Å on each side of the interface, and the same atoms of each slab alone, for up to three pairs of endings. The values are those of the pair with the highest work of separation less the cost of its two cuts, which is the potential's less what the bare slabs gain in DFT. Band edges are those of the unstrained bulk crystals in HSE06, plus any spin–orbit shift, lined up by the atoms' potentials in each slab's middle, and followed to the interface along any field there. The spin–orbit shifts of SnTe are HSE06's own, on that build. They're how far the whole zone's edges move, against the mean potential, when the coupling is turned on. The spin–orbit shifts of HfSiO₄ are from r²SCAN in VASP.", "check_against_measurements": {"summary": "The valence offsets were compared with published measurements on 103 pairs, whatever face was measured, and the conduction offsets on 40, many of them derived from measured gaps. They were 0.91 and 0.93 eV off (root mean square). Half of the valence offsets were within 0.38 eV, but 19 missed by over 1 eV, and the worst by 3.9 eV. Sorted afterwards, those with a face that is said to be made neutral by a partly filled plane, or with a warning of a field, did no better than predicting no change, and those with a gap of over 6 eV were about 1.2 eV off. The work and the dipole are unchecked. About a fifth of the library was added after this comparison: most of its magnets, ordered alloys and semimetals, every crystal of over 24 atoms, and those with Pr, Nd or a noble gas.", "properties": {"valence offset": {"bar": "missed, with a mean error in a change of 0.92 eV, against a bar of 0.35 and 1.76 for predicting no change", "least_change_taken_as_resolved": "0.95 eV"}, "conduction offset": {"bar": "missed, with a mean error in a change of 0.70 eV, against a bar of 0.35 and 1.42 for predicting no change", "least_change_taken_as_resolved": "0.95 eV"}}}, "known_limit": "Our DFT code often warns that a k-mesh, which is shifted off Γ, lacks the crystal's symmetry. For 107 bulk crystals with that warning, the HSE06 gaps were within 0.1 eV of VASP's. Its effect on the slabs is untested.", "warnings": ["Nothing tests how far the two crystals would react in time, or whether this interface could be grown. Other faces, endings or oxygen contents can give very different values."], "caution": "Some of these results are doubtful; see the notes after them.", "substrate": {"formula": "HfSiO4", "space_group": "I4_1/amd", "lattice_lengths_A": [6.557, 6.557, 5.963], "face": "(110)", "cells_in_the_ending": 1, "outer_planes_before_relaxing": "O₂, HfSi at 0.9 Å, O₂ at 1.7 Å, O₂ at 2.3 Å", "on_the_relaxed_bare_face": "each element's outermost atom lies at a depth of 0.0 Å for O, 0.8 Å for Si and 1.0 Å for Hf", "hse06_gap_eV": 7.28, "r2scan_rvv10_gap_without_spin_orbit_coupling_eV": 6.06, "spin_orbit_coupling_included": true, "bare_ionisation_energy_eV": 9.47, "bare_electron_affinity_eV": 2.19}, "film": {"formula": "SnTe", "space_group": "Fm-3m", "lattice_lengths_A": [6.337, 6.337, 6.337], "face": "(100)", "cells_in_the_ending": 1, "outer_planes_before_relaxing": "SnTe, SnTe at 3.2 Å", "on_the_relaxed_bare_face": "each element's outermost atom lies at a depth of 0.0 Å for Te and 0.1 Å for Sn", "note": "The lattice lengths are the unstrained crystal's, and the bare levels the strained film's.", "hse06_gap_eV": null, "r2scan_rvv10_gap_without_spin_orbit_coupling_eV": 0.06, "spin_orbit_coupling_included": true, "bare_ionisation_energy_eV": null, "bare_electron_affinity_eV": null}, "fit": "4 cells of SnTe(100) on 3 of HfSiO₄(110), with [01-1] along [1-10], in 82.9 Å² and 200 atoms; the film is strained by +3.5% and −0.2% in the plane and −0.1% along its normal", "values": {"valence_offset_eV": null, "conduction_offset_eV": null, "work_of_separation_J_per_m2": 0.31, "shortest_distance_across_A": 2.83, "interface_dipole_eV": 0.08, "alignment": null}, "standard_errors": {}, "definitions": {"valence_offset_eV": "The film's valence edge less the substrate's.", "conduction_offset_eV": "The film's conduction edge less the substrate's.", "work_of_separation_J_per_m2": "The energy to part the interface into two relaxed slabs, with the film still strained.", "shortest_distance_across_A": "The shortest distance between an atom of the substrate and one of the film.", "interface_dipole_eV": "How far joining raises the film's levels against the substrate's, from where a common vacuum level puts them."}, "search": ["the learned potential PET-MAD, with D3's dispersion, relaxed 32 placings, and has a work of separation of 0.35 J/m² for this one", "HfSiO₄ ends, before relaxing and in one cell of its face, in O₂, HfSi at 0.9 Å, O₂ at 1.7 Å, O₂ at 2.3 Å", "SnTe ends, before relaxing and in one cell of its face, in SnTe, SnTe at 3.2 Å"], "other_endings": [], "bonding": "shortest distance across 2.83 Å (Sn–O, the film's atom first); contacts within 1.17 times their covalent radii and 0.7 Å of both atoms' shortest: none", "structure": {"cell_A": [[-7.8, 5.015, 0.0], [-0.937, -10.03, 0.0], [0.0, 0.0, 53.76]], "symbols": "O O Hf Si O O O O Hf Si O O O O Hf Si O O O O Hf Si O O O O Hf Si O O O O Hf Si O O O O Hf Si O O O O Hf Si O O O O Hf Si O O O O Hf Si O O O O Hf Si O O O O Hf Si O O O O Hf Si O O O O Hf Si O O O O Hf Si O O O O Hf Si O O O O Hf Si O O O O Hf Si O O O O Hf Si O O O O Hf Si O O O O Hf Si O O O O Hf Si O O O O Hf Si O O O O Hf Si O O Sn Te Sn Te Sn Te Sn Te Sn Te Sn Te Sn Te Sn Te Sn Te Sn Te Sn Te Sn Te Sn Te Sn Te Sn Te Sn Te Sn Te Sn Te Sn Te Sn Te Sn Te Sn Te Sn Te Sn Te Sn Te Sn Te Sn Te Sn Te", "substrate_atoms": 144, "positions_from_the_learned_potential_A": [[-6.86, 1.08, 6.94], [-4.15, -1.09, 6.93], [-0.47, -5.02, 7.99], [-6.66, 2.51, 7.73], [-8.0, 2.21, 8.68], [-3.03, -2.2, 8.7], [-1.91, -4.59, 9.37], [-1.33, -0.42, 9.38], [-1.61, -2.51, 10.19], [-5.51, 0.0, 10.23], [-3.36, -3.65, 11.08], [-7.66, 3.65, 11.08], [-2.62, -1.36, 11.67], [-0.6, -3.65, 11.67], [-6.66, 2.51, 12.54], [-0.47, -5.02, 12.54], [-4.06, -0.44, 13.39], [-6.96, 0.44, 13.39], [-0.31, -2.07, 14.0], [-2.92, -2.95, 14.0], [-5.51, -0.0, 14.85], [-1.61, -2.51, 14.85], [-1.75, -1.14, 15.71], [-1.47, -3.88, 15.71], [-6.52, 1.14, 16.31], [-4.51, -1.14, 16.31], [-0.47, -5.02, 17.17], [-6.66, 2.51, 17.17], [-7.96, 2.07, 18.03], [-3.06, -2.07, 18.03], [-1.92, -4.57, 18.63], [-1.3, -0.44, 18.63], [-1.61, -2.51, 19.49], [-5.51, -0.0, 19.49], [-3.36, -3.66, 20.38], [-7.67, 3.66, 20.38], [-2.62, -1.37, 20.97], [-0.6, -3.65, 20.98], [-6.66, 2.5, 21.82], [-0.47, -5.01, 21.82], [-4.07, -0.42, 22.67], [-6.97, 0.42, 22.71], [-0.27, -2.2, 23.37], [-2.95, -2.83, 23.35], [-3.24, -5.02, 24.05], [-1.62, -2.5, 24.3], [-1.43, -1.07, 25.1], [-1.84, -3.91, 25.15], [-2.28, -8.95, 6.94], [-6.44, 3.93, 6.93], [-2.76, -0.0, 7.99], [-2.08, -7.52, 7.73], [-3.43, -7.82, 8.68], [-5.32, 2.81, 8.7], [-4.19, 0.43, 9.37], [-4.55, -5.44, 9.38], [-4.84, -7.52, 10.19], [-0.94, -10.03, 10.23], [-5.64, 1.36, 11.08], [-3.09, -6.38, 11.08], [-5.84, -6.38, 11.67], [-2.89, 1.36, 11.67], [-2.08, -7.52, 12.54], [-2.76, -0.0, 12.54], [-7.28, -5.46, 13.39], [-1.45, 0.44, 13.39], [-3.53, -7.08, 14.0], [-5.2, 2.07, 14.0], [-0.0, 0.0, 14.85], [-4.84, -7.52, 14.85], [-4.98, -6.15, 15.71], [-3.76, 1.14, 15.71], [-1.94, -8.89, 16.31], [-6.8, 3.88, 16.31], [-2.76, 0.0, 17.17], [-2.08, -7.52, 17.17], [-3.38, -7.96, 18.03], [-5.35, 2.95, 18.03], [-4.21, 0.44, 18.63], [-4.53, -5.46, 18.63], [-4.84, -7.52, 19.49], [-0.0, 0.0, 19.49], [-5.65, 1.35, 20.38], [-3.09, -6.37, 20.38], [-5.85, -6.38, 20.97], [-2.89, 1.37, 20.97], [-2.08, -7.52, 21.82], [-2.75, 0.0, 21.8], [-7.3, -5.44, 22.66], [-1.45, 0.43, 22.68], [-3.5, -7.19, 23.34], [-5.24, 2.18, 23.34], [-5.5, 0.0, 24.04], [-3.9, 2.5, 24.27], [-4.66, -6.14, 25.12], [-4.07, 1.08, 25.09], [-4.57, -3.94, 6.94], [-1.86, -6.1, 6.93], [-5.98, -5.02, 7.99], [-4.37, -2.51, 7.73], [-5.72, -2.8, 8.68], [-0.75, -7.22, 8.7], [-7.42, -4.59, 9.37], [-6.84, -0.42, 9.38], [-7.13, -2.51, 10.19], [-3.23, -5.01, 10.23], [-1.07, -8.67, 11.08], [-5.38, -1.36, 11.08], [-8.13, -1.36, 11.67], [-6.12, -3.65, 11.67], [-4.37, -2.51, 12.54], [-5.98, -5.02, 12.54], [-1.77, -5.46, 13.39], [-4.68, -4.57, 13.39], [-5.82, -2.07, 14.0], [-8.43, -2.95, 14.0], [-3.22, -5.02, 14.85], [-7.12, -2.51, 14.85], [-7.26, -1.14, 15.71], [-6.99, -3.88, 15.71], [-4.23, -3.88, 16.31], [-2.22, -6.15, 16.31], [-5.98, -5.02, 17.17], [-4.37, -2.51, 17.17], [-5.67, -2.95, 18.03], [-0.78, -7.08, 18.03], [-7.43, -4.57, 18.63], [-6.82, -0.44, 18.63], [-7.12, -2.51, 19.49], [-3.22, -5.02, 19.49], [-1.07, -8.68, 20.38], [-5.38, -1.36, 20.38], [-8.14, -1.37, 20.98], [-6.11, -3.65, 20.97], [-4.37, -2.51, 21.82], [-5.98, -5.02, 21.81], [-1.79, -5.43, 22.69], [-4.69, -4.59, 22.7], [-5.8, -2.16, 23.35], [-8.48, -2.81, 23.38], [-0.0, -0.01, 24.03], [-7.12, -2.53, 24.31], [-6.89, -1.13, 25.18], [-7.3, -3.96, 25.09], [-1.06, -9.83, 46.76], [-3.06, -0.58, 46.83], [-3.15, -0.51, 43.81], [-8.65, -4.97, 43.77], [-8.72, -4.9, 40.53], [-3.14, -0.51, 40.53], [-3.14, -0.51, 37.37], [-8.72, -4.9, 37.37], [-8.72, -4.9, 34.2], [-3.14, -0.51, 34.2], [-3.21, -0.51, 30.92], [-8.64, -4.96, 30.95], [-1.12, -9.86, 27.97], [-3.09, -0.6, 27.98], [-4.96, -7.33, 46.76], [-6.96, 1.92, 46.83], [-7.05, 2.0, 43.81], [-4.75, -7.47, 43.77], [-4.82, -7.4, 40.53], [-7.04, 2.0, 40.53], [-7.04, 2.0, 37.37], [-4.82, -7.4, 37.37], [-4.82, -7.4, 34.2], [-7.04, 2.0, 34.2], [-7.05, 1.99, 30.88], [-4.75, -7.47, 30.97], [-4.96, -7.26, 27.9], [-6.95, 1.89, 27.8], [-2.54, -3.56, 46.76], [-5.47, -4.35, 46.83], [-5.57, -4.27, 43.81], [-2.33, -3.71, 43.77], [-2.4, -3.64, 40.53], [-5.56, -4.27, 40.53], [-5.56, -4.27, 37.37], [-2.4, -3.64, 37.37], [-2.4, -3.64, 34.2], [-5.56, -4.27, 34.2], [-5.57, -4.24, 30.91], [-2.31, -3.71, 31.02], [-2.44, -3.56, 27.99], [-5.42, -4.29, 27.96], [-6.44, -1.06, 46.76], [-1.57, -6.85, 46.83], [-1.67, -6.78, 43.81], [-6.23, -1.2, 43.77], [-6.3, -1.13, 40.53], [-1.66, -6.78, 40.53], [-1.66, -6.78, 37.37], [-6.3, -1.13, 37.37], [-6.3, -1.13, 34.2], [-1.66, -6.78, 34.2], [-1.7, -6.77, 30.92], [-6.25, -1.2, 30.98], [-6.53, -1.11, 27.82], [-1.62, -6.85, 27.85]], "relaxed_positions_A": [[-6.86, 1.08, 6.94], [-4.15, -1.09, 6.93], [-0.47, -5.02, 7.99], [-6.66, 2.51, 7.73], [-8.0, 2.21, 8.68], [-3.03, -2.2, 8.7], [-1.91, -4.59, 9.37], [-1.33, -0.42, 9.38], [-1.61, -2.51, 10.19], [-5.51, 0.0, 10.23], [-3.36, -3.65, 11.08], [-7.66, 3.65, 11.08], [-2.62, -1.36, 11.67], [-0.6, -3.65, 11.67], [-6.66, 2.51, 12.54], [-0.47, -5.02, 12.54], [-4.06, -0.44, 13.39], [-6.96, 0.44, 13.39], [-0.31, -2.07, 14.0], [-2.92, -2.95, 14.0], [-5.51, 0.0, 14.85], [-1.61, -2.51, 14.85], [-1.75, -1.14, 15.71], [-1.47, -3.88, 15.71], [-6.52, 1.14, 16.31], [-4.51, -1.14, 16.31], [-0.47, -5.02, 17.17], [-6.66, 2.51, 17.17], [-7.96, 2.07, 18.03], [-3.06, -2.07, 18.03], [-1.92, -4.57, 18.63], [-1.3, -0.44, 18.63], [-1.61, -2.51, 19.49], [-5.51, 0.0, 19.49], [-3.36, -3.65, 20.36], [-7.66, 3.65, 20.35], [-2.61, -1.36, 20.95], [-0.61, -3.65, 20.95], [-6.66, 2.51, 21.82], [-0.47, -5.01, 21.81], [-4.08, -0.43, 22.65], [-6.95, 0.43, 22.66], [-0.27, -2.2, 23.34], [-2.95, -2.83, 23.33], [-3.23, -5.02, 24.06], [-1.62, -2.5, 24.28], [-1.46, -1.06, 25.04], [-1.81, -3.92, 25.09], [-2.28, -8.95, 6.94], [-6.44, 3.93, 6.93], [-2.76, -0.0, 7.99], [-2.08, -7.52, 7.73], [-3.43, -7.82, 8.68], [-5.32, 2.81, 8.7], [-4.19, 0.43, 9.37], [-4.55, -5.44, 9.38], [-4.84, -7.52, 10.19], [-0.94, -10.03, 10.23], [-5.64, 1.36, 11.08], [-3.09, -6.38, 11.08], [-5.84, -6.38, 11.67], [-2.89, 1.36, 11.67], [-2.08, -7.52, 12.54], [-2.76, 0.0, 12.54], [-7.28, -5.46, 13.39], [-1.45, 0.44, 13.39], [-3.53, -7.08, 14.0], [-5.2, 2.07, 14.0], [0.0, 0.0, 14.85], [-4.84, -7.52, 14.85], [-4.98, -6.15, 15.71], [-3.76, 1.14, 15.71], [-1.94, -8.89, 16.31], [-6.8, 3.88, 16.31], [-2.76, 0.0, 17.17], [-2.08, -7.52, 17.17], [-3.38, -7.96, 18.03], [-5.35, 2.95, 18.03], [-4.21, 0.44, 18.63], [-4.53, -5.46, 18.63], [-4.84, -7.52, 19.49], [0.0, 0.0, 19.49], [-5.65, 1.36, 20.36], [-3.08, -6.38, 20.36], [-5.84, -6.38, 20.95], [-2.9, 1.36, 20.95], [-2.08, -7.52, 21.82], [-2.75, 0.0, 21.8], [-7.31, -5.45, 22.64], [-1.43, 0.44, 22.64], [-3.5, -7.19, 23.32], [-5.24, 2.18, 23.32], [-5.5, 0.01, 24.05], [-3.9, 2.5, 24.25], [-4.68, -6.11, 25.06], [-4.04, 1.07, 25.04], [-4.57, -3.94, 6.94], [-1.86, -6.1, 6.93], [-5.98, -5.02, 7.99], [-4.37, -2.51, 7.73], [-5.72, -2.8, 8.68], [-0.75, -7.22, 8.7], [-7.42, -4.59, 9.37], [-6.84, -0.42, 9.38], [-7.13, -2.51, 10.19], [-3.23, -5.01, 10.23], [-1.07, -8.67, 11.08], [-5.38, -1.36, 11.08], [-8.13, -1.36, 11.67], [-6.12, -3.65, 11.67], [-4.37, -2.51, 12.54], [-5.98, -5.02, 12.54], [-1.77, -5.46, 13.39], [-4.68, -4.57, 13.39], [-5.82, -2.07, 14.0], [-8.43, -2.95, 14.0], [-3.22, -5.02, 14.85], [-7.12, -2.51, 14.85], [-7.26, -1.14, 15.71], [-6.99, -3.88, 15.71], [-4.23, -3.88, 16.31], [-2.22, -6.15, 16.31], [-5.98, -5.02, 17.17], [-4.37, -2.51, 17.17], [-5.67, -2.95, 18.03], [-0.78, -7.08, 18.03], [-7.43, -4.57, 18.63], [-6.82, -0.44, 18.63], [-7.12, -2.51, 19.49], [-3.22, -5.02, 19.49], [-1.07, -8.66, 20.36], [-5.37, -1.37, 20.36], [-8.13, -1.36, 20.95], [-6.12, -3.65, 20.95], [-4.37, -2.51, 21.82], [-5.98, -5.02, 21.8], [-1.79, -5.44, 22.66], [-4.66, -4.58, 22.66], [-5.79, -2.17, 23.33], [-8.47, -2.81, 23.34], [0.0, -0.0, 24.05], [-7.12, -2.52, 24.28], [-6.92, -1.1, 25.1], [-7.27, -3.96, 25.03], [-1.05, -9.85, 46.71], [-3.04, -0.6, 46.78], [-3.14, -0.52, 43.77], [-8.64, -4.98, 43.72], [-8.71, -4.91, 40.48], [-3.13, -0.53, 40.48], [-3.13, -0.53, 37.32], [-8.71, -4.91, 37.32], [-8.71, -4.91, 34.15], [-3.13, -0.53, 34.15], [-3.26, -0.48, 30.88], [-8.67, -4.94, 30.87], [-1.18, -9.88, 27.92], [-3.13, -0.58, 27.92], [-4.95, -7.34, 46.71], [-6.94, 1.9, 46.78], [-7.04, 1.98, 43.77], [-4.74, -7.49, 43.72], [-4.81, -7.42, 40.48], [-7.03, 1.98, 40.48], [-7.03, 1.98, 37.32], [-4.81, -7.42, 37.32], [-4.81, -7.42, 34.15], [-7.03, 1.98, 34.15], [-7.11, 2.02, 30.85], [-4.78, -7.44, 30.94], [-4.99, -7.27, 27.95], [-6.96, 1.95, 27.7], [-2.53, -3.58, 46.71], [-5.46, -4.36, 46.78], [-5.56, -4.29, 43.77], [-2.32, -3.73, 43.72], [-2.39, -3.66, 40.48], [-5.55, -4.29, 40.48], [-5.55, -4.29, 37.32], [-2.39, -3.66, 37.32], [-2.39, -3.66, 34.15], [-5.55, -4.29, 34.15], [-5.63, -4.22, 30.86], [-2.33, -3.69, 30.99], [-2.51, -3.56, 28.01], [-5.45, -4.27, 27.88], [-6.43, -1.07, 46.71], [-1.56, -6.87, 46.78], [-1.66, -6.79, 43.77], [-6.22, -1.22, 43.72], [-6.29, -1.15, 40.48], [-1.65, -6.79, 40.48], [-1.65, -6.79, 37.32], [-6.29, -1.15, 37.32], [-6.29, -1.15, 34.15], [-1.65, -6.79, 34.15], [-1.76, -6.76, 30.87], [-6.29, -1.17, 30.94], [-6.56, -1.09, 27.91], [-1.66, -6.84, 27.74]], "largest_force_eV_per_A": 0.045}, "notes_on_the_results": {"warnings": ["Over the whole zone, and with spin–orbit coupling, HSE06 leaves SnTe next to no gap, so it has no band edges to line up."], "why_null": "Values of hse06_gap_eV, bare_ionisation_energy_eV, bare_electron_affinity_eV, valence_offset_eV, conduction_offset_eV and alignment that aren't known to be sound are left out."}, "run_times": ["structure search with the learned potential PET-MAD and D3 (200 atoms): 392 s on 16 vCPUs (Intel Xeon).", "r²SCAN+rVV10 potentials and edges of a bulk crystal in our DFT code, 2 runs (2 to 12 atoms): 4 to 7 s each on 16 vCPUs (AMD EPYC).", "HSE06 band edges of a bulk crystal in our DFT code, 2 runs (2 to 12 atoms): 4 to 29 s each on 16 vCPUs (AMD EPYC, Intel Xeon).", "r²SCAN+rVV10 relaxation of a slab in our DFT code, 3 runs (56 to 200 atoms): 44 to 1,105 s each on 16 vCPUs (AMD EPYC).", "r²SCAN+rVV10 single point of a slab in our DFT code (200 atoms): 406 s on 60 vCPUs (Intel Xeon).", "r²SCAN+rVV10 single point of a slab in our DFT code, 2 runs (56 to 144 atoms): 95 to 307 s each on 16 vCPUs (AMD EPYC, Intel Xeon).", "HSE06 band edges of HfSiO₄, at listed points and over the zone, in our DFT code (12 atoms): 19 s on 16 vCPUs (AMD EPYC).", "HSE06 band edges of SnTe, at listed points and over the zone, in our DFT code (2 atoms): 7 s on 16 vCPUs (AMD EPYC).", "HSE06 band edges of SnTe over the zone, without and with spin–orbit coupling, each started from r²SCAN, in our DFT code (2 atoms): 16 s on 16 vCPUs (Intel Xeon)."]}